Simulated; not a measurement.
{"formula": "Na4SiS4", "space_group": "P-42_1c", "property": "orbital make-up of the electronic states", "method": {"name": "r²SCAN, with Löwdin's projections of the states", "program": "our DFT code", "known_error": "In our tests on 61 crystals, our DFT code and VASP agreed within 0.05 eV on a centre and 1 point on a share nine times in ten, but another choice of orbitals often changes a share by 10 to 60% of itself, and typically moves a centre by 0.1 eV, or by 0.3 for an early metal's d and 0.7 for a metal's p."}, "notes": ["Our DFT code projects the states on free atoms' orbitals, made orthogonal by Löwdin's method, and our own script averages over energy, so counts and shares are approximate.", "A shell's centre is the mean energy of the middle 80% of its filled states, over all its element's atoms, and its marks are the means around their 10% and 90% points. Its count includes its share of the bonds, so a formally empty shell has one too.", "Energies are from the valence-band top, and states are counted down to −17 eV. A shell may have gaps between its marks, so its centre is a mean and needn't be a level. Weight in a distant band can pull a mark far out, and the centre too.", "The shares of the highest filled and the lowest empty state are means over any states that are degenerate with them. Those within 0.3 eV can differ, since a flatter band nearby can outweigh that state.", "The remaining notes are on the crystal's structure and ground state.", "The gap in r²SCAN is typically 20 to 30% too narrow, by our tests."], "caution": "Some of these results are doubtful; see the notes after them.", "structure": {"cell": {"a": 7.64, "c": 6.801}, "sites": [["Na", "8e", 0.0911, 0.2998, 0.4703], ["Si", "2a", 0, 0, 0], ["S", "8e", 0.0839, 0.7829, 0.8237]], "relaxed_in": "r²SCAN", "starting_structure": "a guess, made by putting other elements into another crystal's structure, and relaxing or resizing it with learned potentials"}, "values": {"filled_shells": {"Si 3p": {"electrons_per_atom": 2.2, "centre_eV": null, "lower_mark_eV": null, "upper_mark_eV": -3.0}, "S 3p": {"electrons_per_atom": 5.0, "centre_eV": -1.62, "lower_mark_eV": -4.0, "upper_mark_eV": -0.4}}, "shares_within_0.3_eV_of_the_valence_band_top_percent": {"S 3p": 98, "the rest": 2}, "shares_within_0.3_eV_of_the_conduction_band_bottom_percent": {"S 3p": 7, "the rest": 93}, "shares_of_the_highest_filled_state_percent": {"S 3p": 99, "the rest": 1}, "shares_of_the_lowest_empty_state_percent": {"S 3p": 3, "the rest": 97}}, "ground_state": {"method": "r²SCAN", "program": "our DFT code", "energy_above_hull_meV_per_atom": 9, "magnetic_order": "none"}, "notes_on_the_results": {"notes": ["Part of Si 3p lies far down, among the s bands, which pull its lower mark down to −11.7 eV, and can pull its centre too, which comes out at −6.17 eV, so neither is given as a value.", "The rest of the states lies in shells that aren't named, such as most elements' outer s, or in no orbital, as between the atoms. At the conduction-band bottom it is so large that the named shells are a poor description. Most metals' empty p shells aren't projected on, so their neighbours' counts and shares take in part of that weight.", "The remaining notes are on the crystal's structure and ground state.", "The crystal lies 9 meV per atom above another structure of this formula, one built by analogy with a form of Na₄SiSe₄, in space group Pnma."]}, "run_times": {"this_property": ["Our DFT code, r²SCAN single point with density of states (18 atoms, 4×4×4 k-mesh, 8×8×8 k-mesh for the density of states): 43 s on 16 vCPUs (Intel Xeon)."]}}